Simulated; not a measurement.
{"reaction": "CoCp(CO)2 + C6H5OH → Co(OC6H5)(CO)2 + CpH", "site": "C6H5OH stands for a phenolic hydroxyl. The surface is an oxidised carbon mask, or a resist.", "what": "Exchange. It breaks Co–C and H–O, and makes Co–O and H–C.", "abbreviations": {"CpH": "cyclopentadiene, C5H6", "Cp": "cyclopentadienyl, C5H5"}, "about": "In area-selective deposition, unwanted growth often starts at a few sites or flaws of the surface that should stay bare. This is one first reaction at such a site, of a precursor, a fragment of one, an inhibitor, a co-reactant or a by-product. The second reactant is a small molecule that stands for one site of a surface, and its other groups only cap the bonds that would go on into the solid. It's free in the gas, so it lacks the solid's stiffness, crowding and neighbouring sites, and a cap that bends round and binds can set a value or a trend. Each molecule is taken as a monomer, though some dimerise, as many of Al's do. The entropies and rates are those of two free molecules, so they don't give a chance of sticking to a surface. The reaction was listed by rule, so the same pair may react faster in another way, and its molecules may never have been made. A complex may be held by a cap, and needn't be the lowest. Formulas show which atoms were joined at the start, and no multiple bonds.", "method": {"program": "PySCF 2.15.1, in Gaussian basis sets with density fitting. Elements beyond Kr have scalar-relativistic core potentials, and lighter ones no relativity.", "search": "The learned potential OrbMol-v2 searched each molecule's shapes, conformers and spins. It sought the path from random guesses with the bonds half made, and by drawing the free molecules together, and followed each saddle down on both sides. Isomers of one complex are taken to interconvert freely.", "structures": "The lowest few forms of each molecule and the lowest path's saddles were relaxed in ωB97X-D3(BJ), in def2-TZVP with def2-SVP on C and H. So were that path's intermediates, and the reactants' complex and the deepest one where the potential binds them by over 34 kJ/mol, in one whole spin. That functional also gave the harmonic vibrations (by finite differences), the dipoles, the Mayer bond orders and the Hirshfeld charges, whose free atoms are spherical, spin-restricted Hartree–Fock ones.", "energies": "Single points on those structures in def2-TZVPD, with no counterpoise correction. ωB97M-V is the main method, and each molecule has the spin that is lowest in it. Open shells are unrestricted, and so is a singlet saddle, pair's complex or molecule with a partly filled d shell, where ωB97X-D3(BJ) finds that lower. Those states were tested for stability only in that functional, from which the others start. The d⁰ molecules of Cr, Ru and Os were tested too, unless a doubt says otherwise, but are taken as open shells only where all four functionals prefer that by 8 kJ/mol or more, since exact exchange favours it. Other singlet molecules are restricted and untested. r²SCAN has no exact exchange, and usually puts barriers too low. Spin–orbit coupling is left out, but for the levels of free O, OH and halogen atoms, which are from separate first-order PBE0 runs in our DFT code.", "thermal_terms": "Ideal gases at 1 bar, of rigid rotors with unscaled harmonic vibrations, each in one conformer. The entropy of modes under about 100 cm⁻¹ is damped by Grimme's formula. All the methods share these terms.", "rates": "Transition-state theory from the free reactants over each saddle, with Eckart's tunnelling. That is in series with their meeting, as hard spheres 5 Å across, and with the products' parting, by detailed balance with such a meeting (or for a single product, with its falling apart at kT/h). They're forward rates, in the limit of high pressure, with any complex in a steady state. An error of 10 kJ/mol changes one eightfold at 300 °C. The shared entropies' error can be tenfold too, and isn't in the spread."}, "known_errors": ["Against measurements on small molecules, ωB97M-V missed three of our five marks. Its reaction enthalpies are off by 7 kJ/mol on average (8%) in 27 cases with no transition metal, which passed, and by 20 (24%) in 14 with one, which missed. Its 16 rates of abstraction are off threefold on average, which passed. Its 12 other rates are off twentyfold, and their changes between like cases by 106%, which missed. The worst are its only two of transition metals: Ti(NMe2)4 with NH3 is ten million times too slow, for no known reason, and Fe(CO)4 with H2, which changes spin, 20,000 times too fast. Its 20 activation energies are off by 7 kJ/mol (42%), which missed. In that order CCSD(T), which lacks that Ti case, is off by 6%, 16%, elevenfold, eightfold and 21%. Four more cases have no calculated rate. Nearly all the rates are of silanes and germanes, and none is of Mo, W, Ru, Rh or Ir, nor of an exchange between centres, a silylation, an addition to an oxo or a transfer of O.", "In 47 random cases with a rate, most of them small, a separate search from other random starts gave one over ten times higher in 1 (2%), by 300,000 times, and over ten times lower in 2.", "DFT refines only the potential's lowest saddle for a stage, unless that fails. ", "No site's model was checked against a measurement on a surface. So a small difference between two sites may be chance."], "molecules": {"CoCp(CO)2": {"spin": "singlet", "reacting_bonds": ["Co–C 2.06 Å, order 0.51; summed over that group's 5 donor atoms, 2.08"], "charges_e": ["Co -0.00"], "dipole_D": 2.05, "symmetry_number": 1}, "C6H5OH": {"spin": "singlet", "reacting_bonds": ["H–O 0.96 Å, order 0.96"], "dipole_D": 1.35, "symmetry_number": 1}, "Co(OC6H5)(CO)2": {"spin": "triplet", "other_spins_over_it_kJ_mol": {"singlet": {"ωB97M-V": 16.3, "PW6B95-D3(BJ)": 7.8, "PBE0-D3(BJ)": 9.7, "r²SCAN-D4": -29.7}}, "reacting_bonds": ["Co–O 1.84 Å, order 0.71"], "charges_e": ["Co +0.23"], "dipole_D": 3.71, "symmetry_number": 1}, "CpH": {"spin": "singlet", "reacting_bonds": ["H–C 1.11 Å, order 0.92"], "dipole_D": 0.49, "symmetry_number": 2}}, "reaction_enthalpy_at_298_K_kJ_mol": {"ωB97M-V": 110.2, "PW6B95-D3(BJ)": 121.1, "PBE0-D3(BJ)": 120.1, "r²SCAN-D4": 159.7, "range": "49.5 kJ/mol, 39% of their mean size", "signs": "agree"}, "of_which_zero_point_kJ_mol": -13.4, "reaction_entropy_at_298_K_J_mol_K": 38.7, "ωB97M-V_reaction_free_energy_at_1_bar_kJ_mol": {"100 °C": 96.7, "200 °C": 94.2, "300 °C": 91.8, "400 °C": 89.6}, "paths": [{"whole_spin": "singlet", "tries": 264, "path": "The lowest found. A lower one may exist.", "stages": [{"saddle_between": "the reactants' complex and the products' complex, by descents on the potential, whose saddle is like this one", "imaginary_mode_cm-1": "963i", "enthalpy_over_the_free_reactants_at_298_K_kJ_mol": {"ωB97M-V": 138.9, "PW6B95-D3(BJ)": 142.1, "PBE0-D3(BJ)": 130.2, "r²SCAN-D4": 128.5, "range": "13.6 kJ/mol, 10% of their mean size", "signs": "agree"}, "of_which_zero_point_kJ_mol": -12.5, "entropy_at_298_K_J_mol_K": -179.8, "parting": ["Co–C 2.26 Å, order 0.36; summed over that group's 5 donor atoms, 0.65", "H–O 1.32 Å, order 0.29"], "forming": ["Co–O 1.90 Å, order 0.50", "H–C 1.29 Å, order 0.58"], "charge_on_the_first_reactants_atoms_e": 0.07, "structure_Å": "Co 0.00 0.00 0.00; C -2.23 -2.17 0.84; H -2.44 -3.21 1.10; C -1.92 -1.73 -0.50; H -1.57 -2.37 -1.31; C -2.15 -0.35 -0.58; H -2.24 0.20 -1.51; C -2.71 0.08 0.70; H -3.00 1.11 0.94; C -2.81 -1.01 1.52; H -3.15 -1.00 2.56; C 1.67 0.46 0.35; O 2.75 0.74 0.57; C -0.09 1.19 -1.29; O -0.13 1.97 -2.12; O 0.14 -1.31 1.37; H -1.03 -1.93 1.26; C 0.48 -0.99 2.65; C 1.20 -1.91 3.42; H 1.48 -2.86 2.97; C 1.55 -1.60 4.73; H 2.12 -2.32 5.32; C 1.20 -0.37 5.29; H 1.48 -0.13 6.32; C 0.48 0.55 4.52; H 0.19 1.52 4.95; C 0.11 0.24 3.21; H -0.47 0.94 2.61"}], "lowest_complexes_found": [{"what": "the products' complex", "enthalpy_over_the_free_reactants_at_298_K_kJ_mol": {"ωB97M-V": 106.1, "PW6B95-D3(BJ)": 116.1, "PBE0-D3(BJ)": 112.7, "r²SCAN-D4": 92.8, "range": "23.3 kJ/mol, 22% of their mean size", "signs": "agree"}, "entropy_at_298_K_J_mol_K": -183.9, "parting": ["Co–C 2.03 Å, order 0.52; summed over that group's 5 donor atoms, 2.54", "H–O 2.30 Å, order 0.02"], "forming": ["Co–O 1.97 Å, order 0.60", "H–C 1.10 Å, order 0.93"], "charge_on_the_first_reactants_atoms_e": 0.35}]}, {"whole_spin": "triplet", "tries": 240, "path": "The lowest found. A lower one may exist.", "stages": [{"saddle_between": "the reactants' complex and the products' complex, by descents on the potential, whose saddle is like this one", "imaginary_mode_cm-1": "911i", "enthalpy_over_the_free_reactants_at_298_K_kJ_mol": {"ωB97M-V": 83.5, "PW6B95-D3(BJ)": 97.6, "PBE0-D3(BJ)": 84.6, "r²SCAN-D4": 116.3, "range": "32.8 kJ/mol, 34% of their mean size", "signs": "agree"}, "of_which_zero_point_kJ_mol": -19.6, "entropy_at_298_K_J_mol_K": -155.4, "parting": ["Co–C 2.21 Å, order 0.34; summed over that group's 5 donor atoms, 0.71", "H–O 1.38 Å, order 0.27"], "forming": ["Co–O 2.01 Å, order 0.40", "H–C 1.28 Å, order 0.60"], "charge_on_the_first_reactants_atoms_e": 0.19, "spin_on_them": 1.96, "structure_Å": "Co 0.00 0.00 0.00; C -0.12 -0.30 -2.18; H 0.88 0.04 -2.45; C -1.27 0.49 -2.18; H -1.31 1.57 -2.37; C -2.41 -0.35 -1.85; H -3.43 -0.10 -2.16; C -1.89 -1.72 -1.81; H -2.49 -2.60 -1.59; C -0.52 -1.68 -1.95; H 0.15 -2.54 -1.90; C 0.81 -1.23 1.21; O 1.30 -1.97 1.91; C 0.62 1.68 0.63; O 0.89 2.69 1.06; O -1.89 0.12 0.68; H -2.39 -0.13 -0.58; C -2.36 -0.61 1.71; C -1.76 -0.51 2.98; H -0.92 0.17 3.12; C -2.25 -1.26 4.05; H -1.76 -1.17 5.03; C -3.34 -2.12 3.89; H -3.71 -2.71 4.73; C -3.94 -2.21 2.63; H -4.80 -2.87 2.49; C -3.46 -1.46 1.55; H -3.95 -1.54 0.58"}]}], "rates": {"whole_spin": "triplet", "°C": [100, 200, 300, 400], "log10_rate_constant_cm3_per_molecule_and_s": {"ωB97M-V": [-26.4, -23.9, -22.3, -21.1], "PW6B95-D3(BJ)": [-28.4, -25.5, -23.6, -22.2], "PBE0-D3(BJ)": [-26.6, -24.1, -22.4, -21.2], "r²SCAN-D4": [-31.0, -27.5, -25.3, -23.7], "range": [4.6, 3.6, 3.0, 2.6]}, "ωB97M-V_log10_chance_per_collision": [-16.9, -14.4, -12.8, -11.7], "ωB97M-V_limited_at_300_°C_by": "a saddle", "ωB97M-V_tunnelling_factor_at_the_highest_saddle": [1.0, 1.0, 1.0, 1.0]}, "doubts": ["Some of these results are doubtful; see the notes after them."], "notes_on_the_results": {"doubts": ["Co(OC6H5)(CO)2 is lower as a singlet in r²SCAN-D4 (30 kJ/mol), but every method's values are for the triplet.", "On the potential the singlet saddle's descent towards the reactants stops in a strained form, about 115 kJ/mol over them. The way between the two wasn't sought, so the barrier may be higher.", "The rate is the triplet path's, which the reactants in their lowest spins can reach only by a change of spin. That crossing wasn't calculated, and can make it far slower.", "The singlet path, which the reactants enter with no crossing, gives a log10 rate constant of -28.4 at 300 °C in ωB97M-V, which is what would remain if they never crossed on the way in."]}, "run_times": ["search over shapes, conformers and spins, with the learned potential OrbMol-v2, 4 runs (11 to 17 atoms): 20 to 108 s each on 4 vCPUs (AMD EPYC, Intel Xeon).", "ωB97X-D3(BJ) relaxations and vibrations, and single points in four functionals, in PySCF, 2 runs (15 to 17 atoms): 2,814 to 11,802 s each on 8 vCPUs (AMD EPYC).", "ωB97X-D3(BJ) relaxations and vibrations, and single points in four functionals, in PySCF, 2 runs (11 to 13 atoms): 154 to 454 s each on 4 vCPUs (AMD EPYC, Intel Xeon).", "search for a reaction's path, with the learned potential OrbMol-v2, 6 runs (28 atoms): 1,102 to 2,575 s each on 16 vCPUs (AMD EPYC).", "ωB97X-D3(BJ) saddle search and vibrations, and single points in four functionals, in PySCF, 2 runs (28 atoms): 3,171 to 14,269 s each on 16 vCPUs (AMD EPYC).", "ωB97X-D3(BJ) relaxation of a complex, its vibrations, and single points in four functionals, in PySCF (28 atoms): 5,176 s on 16 vCPUs (AMD EPYC)."]}